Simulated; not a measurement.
{"formula": "Y3Pd2Si4", "space_group": "C2/m", "property": "Bader charges", "method": {"name": "r²SCAN, with Bader's analysis of the density", "program": "our DFT code", "known_error": "In our tests on over 100 crystals, our DFT code's and VASP's mean charges of an element differed by 0.01 e in the median, and by about 0.3 e at most, in perchlorates, where our DFT code's match a calculation with all the electrons."}, "notes": ["Sites are numbered by element in the order of the structure's list, and are given only where an element's atoms differ by 0.05 e or more.", "A Bader charge is not an oxidation state: in a salt it's usually smaller, and in an alloy it also counts how the atoms share the space.", "Our own script averages the atoms' charges, and gives any maximum of the density on a bond between two like atoms of a non-metal or metalloid to those atoms.", "Electrons between the atoms, as in an electride, count as an atom's unless the density has a maximum there."], "values": {"mean_charges_e": {"Y": 1.76, "Pd": -1.42, "Si": -0.62}, "charges_of_unlike_sites_e": {"Si1": -0.53, "Si2": -0.7}, "mean_basin_volumes_Å3": {"Y": 15.4, "Pd": 23.8, "Si": 20.8}}, "structure": {"cell": {"a": 10.81, "b": 4.09, "c": 8.19, "beta": 102.14}, "sites": [["Y", "2a", 0, 0, 0], ["Y", "4i", 0.3359, 0, 0.3326], ["Pd", "4i", 0.3893, 0, 0.7221], ["Si", "4i", 0.0539, 0, 0.3896], ["Si", "4i", 0.2772, 0, 0.9401]], "relaxed_in": "r²SCAN", "starting_structure": "a guess, made by putting other elements into a known structure and scaling its cell"}, "ground_state": {"method": "r²SCAN", "program": "our DFT code", "energy_above_hull_meV_per_atom": 20, "magnetic_order": "none"}, "run_times": {"this_property": ["Our DFT code, r²SCAN single point with Bader charges (9 atoms, 576 k-points): 13 s on 16 vCPUs (AMD EPYC)."]}}